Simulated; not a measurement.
{"material": "Fm-3m HfO₂(110) on F-43m YNiSb(110)", "family": "junctions of semiconductors and insulators", "design": {"substrate": "YNiSb", "film": "HfO2 Fm-3m", "fit": 1}, "method": "One abrupt interface between two stoichiometric slabs in vacuum, at 0 K, with the film strained to the substrate. Indices are on the axes of each space group's standard setting. Each crystal was relaxed beforehand in r²SCAN+rVV10 in VASP. The learned potential PET-MAD ranked its faces and endings, and with D3 chose the arrangement, and but for magnetic metals and some other magnets set the film's thinning and inner displacements and each slab's far face, which DFT holds as they are. r²SCAN+rVV10 in our DFT code (PAW, 480 eV, dipole correction) relaxed up to 6 Å on each side of the interface, and the same atoms of each slab alone, for up to three pairs of endings. The values are those of the pair with the highest work of separation less the cost of its two cuts, which is the potential's less what the bare slabs gain in DFT. Band edges are those of the unstrained bulk crystals in HSE06, plus any spin–orbit shift from r²SCAN in VASP, lined up by the atoms' potentials in each slab's middle, and followed to the interface along any field there.", "check_against_measurements": {"summary": "The valence offsets were compared with published measurements on 103 pairs, whatever face was measured, and the conduction offsets on 40, many of them derived from measured gaps. They were 0.91 and 0.93 eV off (root mean square). Half of the valence offsets were within 0.38 eV, but 19 missed by over 1 eV, and the worst by 3.9 eV. Sorted afterwards, those with a face that is said to be made neutral by a partly filled plane, or with a warning of a field, did no better than predicting no change, and those with a gap of over 6 eV were about 1.2 eV off. The work and the dipole are unchecked. About a fifth of the library was added after this comparison: most of its magnets, ordered alloys and semimetals, every crystal of over 24 atoms, and those with Pr, Nd or a noble gas.", "properties": {"valence offset": {"bar": "missed, with a mean error in a change of 0.92 eV, against a bar of 0.35 and 1.76 for predicting no change", "least_change_taken_as_resolved": "0.95 eV"}, "conduction offset": {"bar": "missed, with a mean error in a change of 0.70 eV, against a bar of 0.35 and 1.42 for predicting no change", "least_change_taken_as_resolved": "0.95 eV"}}}, "known_limit": "Our DFT code often warns that a k-mesh, which is shifted off Γ, lacks the crystal's symmetry. For 107 bulk crystals with that warning, the HSE06 gaps were within 0.1 eV of VASP's. Its effect on the slabs is untested.", "warnings": ["Nothing tests how far the two crystals would react in time, or whether this interface could be grown. Other faces, endings or oxygen contents can give very different values."], "caution": "Some of these results are doubtful; see the notes after them.", "substrate": {"formula": "YNiSb", "space_group": "F-43m", "lattice_lengths_A": [6.312, 6.312, 6.312], "face": "(110)", "cells_in_the_ending": 1, "outer_planes_before_relaxing": "YNiSb, YNiSb at 2.2 Å", "on_the_relaxed_bare_face": "each element's outermost atom lies at a depth of 0.0 Å for Sb, 0.1 Å for Y and 0.3 Å for Ni", "hse06_gap_eV": 0.4, "r2scan_rvv10_gap_without_spin_orbit_coupling_eV": 0.4, "spin_orbit_coupling_included": true, "bare_ionisation_energy_eV": 3.81, "bare_electron_affinity_eV": 3.41}, "film": {"formula": "HfO2", "space_group": "Fm-3m", "lattice_lengths_A": [5.038, 5.038, 5.038], "face": "(110)", "cells_in_the_ending": 1, "outer_planes_before_relaxing": "HfO₂, HfO₂ at 1.8 Å", "on_the_relaxed_bare_face": "each element's outermost atom lies at a depth of 0.0 Å for O and 0.3 Å for Hf", "note": "The lattice lengths are the unstrained crystal's, and the bare levels the strained film's.", "hse06_gap_eV": 5.43, "r2scan_rvv10_gap_without_spin_orbit_coupling_eV": 4.29, "spin_orbit_coupling_included": true, "bare_ionisation_energy_eV": 6.72, "bare_electron_affinity_eV": 1.29}, "fit": "3 cells of HfO₂(110) on 2 of YNiSb(110), with [1-1-2] along [001], in 56.3 Å² and 159 atoms; the film is strained by +2.3% and +2.3% in the plane and −1.9% along its normal", "values": {"valence_offset_eV": -4.09, "conduction_offset_eV": 0.94, "work_of_separation_J_per_m2": 1.96, "shortest_distance_across_A": 2.07, "interface_dipole_eV": -1.18, "alignment": "straddling (type I), with the lower conduction edge in YNiSb and the higher valence edge in YNiSb"}, "standard_errors": {}, "definitions": {"valence_offset_eV": "The film's valence edge less the substrate's.", "conduction_offset_eV": "The film's conduction edge less the substrate's.", "work_of_separation_J_per_m2": "The energy to part the interface into two relaxed slabs, with the film still strained.", "shortest_distance_across_A": "The shortest distance between an atom of the substrate and one of the film.", "interface_dipole_eV": "How far joining raises the film's levels against the substrate's, from where a common vacuum level puts them."}, "search": ["the learned potential PET-MAD, with D3's dispersion, relaxed 32 placings, and has a work of separation of 2.25 J/m² for this one", "YNiSb ends, before relaxing and in one cell of its face, in YNiSb, YNiSb at 2.2 Å", "HfO₂ ends, before relaxing and in one cell of its face, in HfO₂, HfO₂ at 1.8 Å"], "other_endings": [], "bonding": "shortest distance across 2.07 Å (O–Ni, the film's atom first); contacts within 1.17 times their covalent radii and 0.7 Å of both atoms' shortest: O–Ni 1.8 per nm² at 2.07 Å, O–Y 8.9 per nm² at 2.27–2.53 Å, Hf–Ni 1.8 per nm² at 2.66 Å, Hf–Sb 3.5 per nm² at 2.97–3.66 Å", "structure": {"cell_A": [[0.0, 6.312, 0.0], [-8.927, 0.0, 0.0], [0.0, 0.0, 53.76]], "symbols": "Y Ni Sb Y Ni Sb Y Ni Sb Y Ni Sb Y Ni Sb Y Ni Sb Y Ni Sb Y Ni Sb Y Ni Sb Y Ni Sb Y Ni Sb Y Ni Sb Y Ni Sb Y Ni Sb Y Ni Sb Y Ni Sb Y Ni Sb Y Ni Sb Y Ni Sb Y Ni Sb Hf O O Hf O O Hf O O Hf O O Hf O O Hf O O Hf O O Hf O O Hf O O Hf O O Hf O O Hf O O Hf O O Hf O O Hf O O Hf O O Hf O O Hf O O Hf O O Hf O O Hf O O Hf O O Hf O O Hf O O Hf O O Hf O O Hf O O Hf O O Hf O O Hf O O Hf O O Hf O O Hf O O", "substrate_atoms": 60, "positions_from_the_learned_potential_A": [[-2.23, 3.2, 6.68], [-4.47, 1.51, 6.87], [-2.23, 0.06, 6.62], [-4.46, 6.31, 8.93], [-2.23, 4.71, 8.92], [-4.47, 3.17, 8.9], [-2.23, 3.16, 11.15], [-4.46, 1.58, 11.15], [-2.23, 0.0, 11.15], [-4.46, 0.0, 13.38], [-2.23, 4.73, 13.38], [-4.46, 3.16, 13.38], [-2.23, 3.16, 15.62], [-4.46, 1.58, 15.62], [-2.23, 0.0, 15.62], [-4.46, 0.0, 17.85], [-2.23, 4.73, 17.85], [-4.46, 3.16, 17.85], [-2.23, 3.16, 20.08], [-4.46, 1.58, 20.08], [-2.23, 0.0, 20.08], [-4.44, 0.0, 22.33], [-2.22, 4.74, 22.3], [-4.46, 3.16, 22.28], [-2.26, 3.17, 24.53], [-4.44, 1.58, 24.5], [-2.18, 0.05, 24.63], [-4.5, 0.13, 26.84], [-2.3, 4.73, 26.65], [-4.52, 3.31, 26.85], [-6.7, 3.2, 6.68], [-0.0, 1.51, 6.87], [-6.69, 0.06, 6.62], [-8.93, 6.31, 8.93], [-6.7, 4.71, 8.92], [-0.0, 3.17, 8.9], [-6.69, 3.16, 11.15], [-8.93, 1.58, 11.15], [-6.69, 0.0, 11.15], [0.0, 0.0, 13.38], [-6.69, 4.73, 13.38], [0.0, 3.16, 13.38], [-6.69, 3.16, 15.62], [0.0, 1.58, 15.62], [-6.69, 0.0, 15.62], [0.0, 0.0, 17.85], [-6.69, 4.73, 17.85], [0.0, 3.16, 17.85], [-6.69, 3.16, 20.08], [0.0, 1.58, 20.08], [-6.69, 0.0, 20.08], [-0.01, 6.31, 22.32], [-6.7, 4.75, 22.27], [-0.0, 3.15, 22.31], [-6.67, 3.14, 24.51], [-8.92, 1.51, 24.62], [-6.73, 0.01, 24.49], [-8.8, 0.06, 27.34], [-6.7, 4.75, 26.56], [-0.0, 3.26, 26.63], [-6.38, 0.49, 46.81], [-4.13, 0.5, 47.09], [-2.55, 2.74, 47.14], [-3.37, 1.59, 45.58], [-4.2, 3.56, 45.34], [-2.68, 5.72, 45.27], [-3.1, 5.13, 43.31], [-3.67, 1.15, 43.52], [-2.17, 3.29, 43.35], [-3.12, 1.94, 41.68], [-0.89, 1.93, 41.68], [-5.34, 1.95, 41.68], [-3.12, 5.1, 39.93], [-3.87, 0.88, 39.93], [-2.37, 3.0, 39.93], [-3.12, 1.94, 38.18], [-0.89, 1.93, 38.18], [-2.37, 6.16, 38.18], [-3.12, 5.1, 36.43], [-3.87, 0.88, 36.43], [-2.37, 3.0, 36.43], [-3.12, 1.94, 34.68], [-0.89, 1.93, 34.68], [-2.37, 6.16, 34.68], [-3.19, 5.1, 32.99], [-3.91, 0.73, 32.9], [-2.53, 2.93, 32.83], [-3.09, 1.9, 31.15], [-0.71, 1.99, 31.33], [-2.25, 6.31, 30.97], [-2.88, 4.98, 29.42], [-4.22, 0.28, 29.12], [-2.27, 2.97, 29.62], [-0.43, 2.59, 46.81], [-7.11, 2.6, 47.09], [-5.53, 4.84, 47.14], [-6.34, 3.69, 45.58], [-7.18, 5.66, 45.34], [-5.65, 1.51, 45.27], [-6.08, 0.92, 43.31], [-6.65, 3.25, 43.52], [-5.14, 5.39, 43.35], [-6.09, 4.05, 41.68], [-3.87, 4.03, 41.68], [-8.32, 4.06, 41.68], [-6.09, 0.89, 39.93], [-6.84, 2.98, 39.93], [-5.34, 5.11, 39.93], [-6.09, 4.05, 38.18], [-3.87, 4.03, 38.18], [-5.34, 1.95, 38.18], [-6.09, 0.89, 36.43], [-6.84, 2.98, 36.43], [-5.34, 5.11, 36.43], [-6.09, 4.05, 34.68], [-3.87, 4.03, 34.68], [-5.34, 1.95, 34.68], [-6.1, 0.82, 32.98], [-6.93, 2.84, 32.85], [-5.46, 5.02, 32.96], [-6.13, 3.97, 31.25], [-4.03, 4.35, 31.01], [-5.16, 2.03, 31.12], [-6.18, 1.1, 29.44], [-6.88, 3.07, 29.55], [-6.59, 0.09, 27.74], [-3.4, 4.7, 46.81], [-1.16, 4.71, 47.09], [-8.5, 0.64, 47.14], [-0.39, 5.8, 45.58], [-1.23, 1.46, 45.34], [-8.63, 3.61, 45.27], [-0.13, 3.03, 43.31], [-0.7, 5.35, 43.52], [-8.12, 1.19, 43.35], [-0.14, 6.15, 41.68], [-6.84, 6.14, 41.68], [-2.37, 6.16, 41.68], [-0.14, 2.99, 39.93], [-0.89, 5.09, 39.93], [-8.32, 0.9, 39.93], [-0.14, 6.15, 38.18], [-6.84, 6.14, 38.18], [-8.32, 4.06, 38.18], [-0.14, 2.99, 36.43], [-0.89, 5.09, 36.43], [-8.32, 0.9, 36.43], [-0.14, 6.15, 34.68], [-6.84, 6.14, 34.68], [-8.32, 4.06, 34.68], [-0.22, 3.12, 32.99], [-1.08, 4.99, 32.92], [-8.24, 0.57, 32.86], [-0.12, 6.23, 31.07], [-6.62, 6.11, 30.92], [-8.33, 4.22, 31.27], [-0.1, 3.07, 29.63], [-0.79, 5.09, 29.28], [-8.42, 1.02, 29.39]], "relaxed_positions_A": [[-2.23, 3.2, 6.68], [-4.47, 1.51, 6.87], [-2.23, 0.06, 6.62], [-4.46, 6.31, 8.93], [-2.23, 4.71, 8.92], [-4.47, 3.17, 8.9], [-2.23, 3.16, 11.15], [-4.46, 1.58, 11.15], [-2.23, 0.0, 11.15], [-4.46, 0.0, 13.38], [-2.23, 4.73, 13.38], [-4.46, 3.16, 13.38], [-2.23, 3.16, 15.62], [-4.46, 1.58, 15.62], [-2.23, 0.0, 15.62], [-4.46, 0.0, 17.85], [-2.23, 4.73, 17.85], [-4.46, 3.16, 17.85], [-2.23, 3.16, 20.08], [-4.46, 1.58, 20.08], [-2.23, 0.0, 20.08], [-4.45, -0.0, 22.34], [-2.23, 4.72, 22.3], [-4.46, 3.16, 22.29], [-2.28, 3.15, 24.54], [-4.45, 1.55, 24.5], [-2.17, 0.04, 24.63], [-4.46, 0.13, 26.84], [-2.31, 4.77, 26.74], [-4.52, 3.29, 26.85], [-6.7, 3.2, 6.68], [-0.0, 1.51, 6.87], [-6.69, 0.06, 6.62], [-8.93, 6.31, 8.93], [-6.7, 4.71, 8.92], [-0.0, 3.17, 8.9], [-6.69, 3.16, 11.15], [-8.93, 1.58, 11.15], [-6.69, 0.0, 11.15], [0.0, 0.0, 13.38], [-6.69, 4.73, 13.38], [0.0, 3.16, 13.38], [-6.69, 3.16, 15.62], [0.0, 1.58, 15.62], [-6.69, 0.0, 15.62], [0.0, 0.0, 17.85], [-6.69, 4.73, 17.85], [0.0, 3.16, 17.85], [-6.69, 3.16, 20.08], [0.0, 1.58, 20.08], [-6.69, 0.0, 20.08], [-0.01, 6.31, 22.32], [-6.7, 4.75, 22.29], [-0.01, 3.15, 22.32], [-6.67, 3.13, 24.51], [-8.93, 1.54, 24.6], [-6.73, -0.0, 24.52], [-8.8, 0.07, 27.24], [-6.71, 4.7, 26.6], [-0.02, 3.28, 26.6], [-6.39, 0.48, 46.75], [-4.15, 0.49, 47.03], [-2.57, 2.73, 47.08], [-3.38, 1.58, 45.52], [-4.22, 3.55, 45.28], [-2.69, 5.71, 45.21], [-3.12, 5.12, 43.25], [-3.69, 1.14, 43.47], [-2.18, 3.28, 43.29], [-3.13, 1.93, 41.62], [-0.91, 1.92, 41.62], [-5.36, 1.94, 41.62], [-3.13, 5.09, 39.87], [-3.88, 0.87, 39.87], [-2.38, 2.99, 39.87], [-3.13, 1.93, 38.12], [-0.91, 1.92, 38.12], [-2.38, 6.15, 38.12], [-3.13, 5.09, 36.37], [-3.88, 0.87, 36.37], [-2.38, 2.99, 36.37], [-3.13, 1.93, 34.63], [-0.91, 1.92, 34.63], [-2.38, 6.15, 34.63], [-3.19, 5.04, 32.84], [-3.98, 0.65, 32.84], [-2.62, 2.83, 32.73], [-3.13, 1.76, 30.99], [-0.67, 1.99, 31.25], [-2.17, 6.24, 31.03], [-2.8, 5.0, 29.34], [-4.11, 0.48, 29.28], [-2.26, 3.01, 29.64], [-0.44, 2.58, 46.75], [-7.12, 2.59, 47.03], [-5.54, 4.83, 47.08], [-6.36, 3.68, 45.52], [-7.19, 5.65, 45.28], [-5.67, 1.5, 45.21], [-6.09, 0.91, 43.25], [-6.66, 3.24, 43.47], [-5.16, 5.38, 43.29], [-6.11, 4.04, 41.62], [-3.88, 4.02, 41.62], [-8.33, 4.05, 41.62], [-6.11, 0.88, 39.87], [-6.86, 2.97, 39.87], [-5.36, 5.1, 39.87], [-6.11, 4.04, 38.12], [-3.88, 4.02, 38.12], [-5.36, 1.94, 38.12], [-6.11, 0.88, 36.37], [-6.86, 2.97, 36.37], [-5.36, 5.1, 36.37], [-6.11, 4.04, 34.63], [-3.88, 4.02, 34.63], [-5.36, 1.94, 34.63], [-6.12, 0.82, 32.88], [-6.97, 2.8, 32.83], [-5.52, 4.98, 32.93], [-6.14, 3.99, 31.21], [-4.09, 4.46, 30.93], [-5.18, 2.09, 31.16], [-6.14, 1.19, 29.37], [-6.89, 3.12, 29.51], [-6.51, 0.05, 27.81], [-3.42, 4.69, 46.75], [-1.17, 4.7, 47.03], [-8.52, 0.62, 47.08], [-0.4, 5.79, 45.52], [-1.24, 1.45, 45.28], [-8.64, 3.6, 45.21], [-0.14, 3.02, 43.25], [-0.71, 5.34, 43.47], [-8.13, 1.18, 43.29], [-0.16, 6.14, 41.62], [-6.86, 6.13, 41.62], [-2.38, 6.15, 41.62], [-0.16, 2.98, 39.87], [-0.91, 5.08, 39.87], [-8.33, 0.89, 39.87], [-0.16, 6.14, 38.12], [-6.86, 6.13, 38.12], [-8.33, 4.05, 38.12], [-0.16, 2.98, 36.37], [-0.91, 5.08, 36.37], [-8.33, 0.89, 36.37], [-0.16, 6.14, 34.63], [-6.86, 6.13, 34.63], [-8.33, 4.05, 34.63], [-0.23, 3.08, 32.92], [-1.14, 4.88, 33.0], [-8.3, 0.53, 32.83], [-0.03, 6.28, 30.94], [-6.64, 6.2, 30.9], [-8.32, 4.26, 31.28], [-0.08, 3.1, 29.57], [-0.71, 5.11, 29.27], [-8.4, 1.07, 29.29]], "largest_force_eV_per_A": 0.036}, "notes_on_the_results": {"warnings": ["The joined cell has next to no gap in r²SCAN, so the offsets depend on how the states there are filled.", "The joined cell has rearranged, moving an atom of O in HfO₂ by 2.3 Å, and another search could end elsewhere.", "The crystals have begun to react or mix, and the values include that. These atoms have lost at least half of their shortest bonds to their own crystal, and are bonded to the other: 1 O of HfO₂ (from Hf to Ni)."]}, "run_times": ["structure search with the learned potential PET-MAD and D3 (159 atoms): 688 s on 16 vCPUs (AMD EPYC).", "r²SCAN+rVV10 potentials and edges of a bulk crystal in our DFT code, 2 runs (3 atoms): 7 s each on 16 vCPUs (Intel Xeon).", "HSE06 band edges of a bulk crystal in our DFT code, 2 runs (3 atoms): 7 to 8 s each on 16 vCPUs (AMD EPYC, Intel Xeon).", "r²SCAN+rVV10 relaxation of a slab in our DFT code, 3 runs (60 to 159 atoms): 115 to 1,029 s each on 16 vCPUs (AMD EPYC).", "r²SCAN+rVV10 single point of a slab in our DFT code, 3 runs (60 to 159 atoms): 79 to 563 s each on 16 vCPUs (AMD EPYC, Intel Xeon)."]}